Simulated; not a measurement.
{"reaction": "RuO4 + SiH(OSiH3)3 → RuO2(OSi(OSiH3)3)(OH)", "site": "SiH(OSiH3)3 stands for a hydride. The surface is silica.", "what": "[3+2] addition. It breaks H–Si, and makes H–O and Si–O.", "about": "In area-selective deposition, unwanted growth often starts at a few sites or flaws of the surface that should stay bare. This is one first reaction at such a site, of a precursor, a fragment of one, an inhibitor, a co-reactant or a by-product. The second reactant is a small molecule that stands for one site of a surface, and its other groups only cap the bonds that would go on into the solid. It's free in the gas, so it lacks the solid's stiffness, crowding and neighbouring sites, and a cap that bends round and binds can set a value or a trend. Each molecule is taken as a monomer, though some dimerise, as many of Al's do. The entropies and rates are those of two free molecules, so they don't give a chance of sticking to a surface. The reaction was listed by rule, so the same pair may react faster in another way, and its molecules may never have been made. A complex may be held by a cap, and needn't be the lowest. Formulas show which atoms were joined at the start, and no multiple bonds.", "method": {"program": "PySCF 2.15.1, in Gaussian basis sets with density fitting. Elements beyond Kr have scalar-relativistic core potentials, and lighter ones no relativity.", "search": "The learned potential OrbMol-v2 searched each molecule's shapes, conformers and spins. It sought the path from random guesses with the bonds half made, and by drawing the free molecules together, and followed each saddle down on both sides. Isomers of one complex are taken to interconvert freely.", "structures": "The lowest few forms of each molecule and the lowest path's saddles were relaxed in ωB97X-D3(BJ), in def2-TZVP with def2-SVP on C and H. So were that path's intermediates, and the reactants' complex and the deepest one where the potential binds them by over 34 kJ/mol, in one whole spin. That functional also gave the harmonic vibrations (by finite differences), the dipoles, the Mayer bond orders and the Hirshfeld charges, whose free atoms are spherical, spin-restricted Hartree–Fock ones.", "energies": "Single points on those structures in def2-TZVPD, with no counterpoise correction. ωB97M-V is the main method, and each molecule has the spin that is lowest in it. Open shells are unrestricted, and so is a singlet saddle, pair's complex or molecule with a partly filled d shell, where ωB97X-D3(BJ) finds that lower. Those states were tested for stability only in that functional, from which the others start. The d⁰ molecules of Cr, Ru and Os were tested too, unless a doubt says otherwise, but are taken as open shells only where all four functionals prefer that by 8 kJ/mol or more, since exact exchange favours it. Other singlet molecules are restricted and untested. r²SCAN has no exact exchange, and usually puts barriers too low. Spin–orbit coupling is left out, but for the levels of free O, OH and halogen atoms, which are from separate first-order PBE0 runs in our DFT code.", "thermal_terms": "Ideal gases at 1 bar, of rigid rotors with unscaled harmonic vibrations, each in one conformer. The entropy of modes under about 100 cm⁻¹ is damped by Grimme's formula. All the methods share these terms.", "rates": "Transition-state theory from the free reactants over each saddle, with Eckart's tunnelling. That is in series with their meeting, as hard spheres 5 Å across, and with the products' parting, by detailed balance with such a meeting (or for a single product, with its falling apart at kT/h). They're forward rates, in the limit of high pressure, with any complex in a steady state. An error of 10 kJ/mol changes one eightfold at 300 °C. The shared entropies' error can be tenfold too, and isn't in the spread."}, "known_errors": ["Against measurements on small molecules, ωB97M-V missed three of our five marks. Its reaction enthalpies are off by 7 kJ/mol on average (8%) in 27 cases with no transition metal, which passed, and by 20 (24%) in 14 with one, which missed. Its 16 rates of abstraction are off threefold on average, which passed. Its 12 other rates are off twentyfold, and their changes between like cases by 106%, which missed. The worst are its only two of transition metals: Ti(NMe2)4 with NH3 is ten million times too slow, for no known reason, and Fe(CO)4 with H2, which changes spin, 20,000 times too fast. Its 20 activation energies are off by 7 kJ/mol (42%), which missed. In that order CCSD(T), which lacks that Ti case, is off by 6%, 16%, elevenfold, eightfold and 21%. Four more cases have no calculated rate. Nearly all the rates are of silanes and germanes, and none is of Mo, W, Ru, Rh or Ir, nor of an exchange between centres, a silylation, an addition to an oxo or a transfer of O.", "In 47 random cases with a rate, most of them small, a separate search from other random starts gave one over ten times higher in 1 (2%), by 300,000 times, and over ten times lower in 2.", "DFT refines only the potential's lowest saddle for a stage, unless that fails. ", "No site's model was checked against a measurement on a surface. So a small difference between two sites may be chance."], "molecules": {"RuO4": {"spin": "singlet", "charges_e": ["Ru +1.07"], "dipole_D": 0.0, "symmetry_number": 12}, "SiH(OSiH3)3": {"spin": "singlet", "reacting_bonds": ["H–Si 1.47 Å, order 0.97"], "dipole_D": 0.9, "symmetry_number": 3}, "RuO2(OSi(OSiH3)3)(OH)": {"spin": "singlet", "reacting_bonds": ["H–O 0.97 Å, order 0.93", "Si–O 1.65 Å, order 1.07"], "charges_e": ["Ru +0.91", "Si +0.58"], "dipole_D": 1.25, "symmetry_number": 1}}, "the_parted_bond_in_the_product": "H–Si 3.77 Å, order 0.00", "reaction_enthalpy_at_298_K_kJ_mol": {"ωB97M-V": -399.6, "PW6B95-D3(BJ)": -359.1, "PBE0-D3(BJ)": -345.0, "r²SCAN-D4": -275.1, "range": "124.5 kJ/mol, 36% of their mean size", "signs": "agree"}, "of_which_zero_point_kJ_mol": 10.6, "reaction_entropy_at_298_K_J_mol_K": -144.8, "ωB97M-V_reaction_free_energy_at_1_bar_kJ_mol": {"100 °C": -344.8, "200 °C": -329.3, "300 °C": -313.9, "400 °C": -298.5}, "paths": [{"whole_spin": "singlet", "tries": 200, "path": "The lowest found. A lower one may exist.", "stages": [{"saddle_between": "the reactants' complex and the product, by descents in DFT", "imaginary_mode_cm-1": "641i", "enthalpy_over_the_free_reactants_at_298_K_kJ_mol": {"ωB97M-V": 32.0, "PW6B95-D3(BJ)": 26.1, "PBE0-D3(BJ)": 22.2, "r²SCAN-D4": 21.7, "range": "10.3 kJ/mol, 40% of their mean size", "signs": "agree"}, "of_which_zero_point_kJ_mol": -3.0, "entropy_at_298_K_J_mol_K": -152.6, "parting": ["H–Si 1.56 Å, order 0.68"], "forming": ["H–O 1.59 Å, order 0.17", "Si–O 2.35 Å, order 0.26"], "charge_on_the_first_reactants_atoms_e": -0.03, "structure_Å": "Ru 0.00 0.00 0.00; O 0.37 0.60 1.50; O -1.19 -1.15 -0.08; O -0.34 1.26 -1.09; O 1.39 -0.52 -0.82; Si 2.15 -0.78 -5.16; H 2.32 -1.89 -4.19; H 3.44 -0.50 -5.83; H 1.13 -1.15 -6.17; O 1.69 0.59 -4.37; Si 0.56 0.92 -3.23; H 1.39 0.59 -1.95; O -0.62 -0.18 -3.40; Si -2.26 -0.30 -3.32; H -2.76 0.30 -2.07; H -2.86 0.41 -4.48; H -2.61 -1.74 -3.38; O 0.09 2.44 -3.49; Si 0.39 3.53 -4.69; H 0.05 2.94 -6.01; H 1.82 3.92 -4.68; H -0.46 4.72 -4.44"}]}], "rates": {"°C": [100, 200, 300, 400], "log10_rate_constant_cm3_per_molecule_and_s": {"ωB97M-V": [-18.9, -17.9, -17.2, -16.7], "PW6B95-D3(BJ)": [-18.0, -17.2, -16.6, -16.2], "PBE0-D3(BJ)": [-17.5, -16.8, -16.3, -15.9], "r²SCAN-D4": [-17.4, -16.7, -16.2, -15.9], "range": [1.5, 1.2, 1.0, 0.8]}, "ωB97M-V_log10_chance_per_collision": [-9.2, -8.3, -7.7, -7.2], "ωB97M-V_limited_at_300_°C_by": "a saddle", "ωB97M-V_tunnelling_factor_at_the_highest_saddle": [1.3, 1.2, 1.1, 1.1]}, "run_times": ["search over shapes, conformers and spins, with the learned potential OrbMol-v2, 3 runs (5 to 22 atoms): 20 to 192 s each on 4 vCPUs (AMD EPYC, Intel Xeon).", "ωB97X-D3(BJ) relaxations and vibrations, and single points in four functionals, in PySCF, 3 runs (5 to 17 atoms): 175 to 1,691 s each on 8 vCPUs (AMD EPYC).", "ωB97X-D3(BJ) relaxations and vibrations, and single points in four functionals, in PySCF (22 atoms): 7,538 s on 32 vCPUs (AMD EPYC).", "search for a reaction's path, with the learned potential OrbMol-v2, 2 runs (22 atoms): 656 to 1,098 s each on 16 vCPUs (AMD EPYC).", "ωB97X-D3(BJ) saddle search and vibrations, and single points in four functionals, in PySCF (22 atoms): 7,490 s on 32 vCPUs (Intel Xeon).", "search for forms with a further donor on the metal, with the learned potential OrbMol-v2 (22 atoms): 77 s on 8 vCPUs (AMD EPYC)."]}